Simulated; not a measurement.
{"formula": "TiMnAl6", "space_group": "P4/mmm", "property": "magnetocrystalline anisotropy and orbital moments", "method": {"name": "r²SCAN with spin–orbit coupling, in the projected form, by second variation, summed by tetrahedra", "program": "dft", "known_error": "On 20 ferromagnetic metals in our tests, given their measured structures and orders, it had the measured easy direction for 16 and the anisotropy constant within a factor of two for 10, but another order can reverse its sign. r²SCAN has no unique form for spins that can tilt. On 60 random magnets with small cells, in the DFT code but with smearing, older PAW data and coarser k-meshes, the spin–orbit part in its multicollinear form, which we trust less, differed from the projected form's by a median of 21%, and had the other sign for 6. In the projected form, second variation came within 10% of self-consistent runs for 56 of the 58 of those that had both."}, "notes": ["The anisotropy is for 0 K, and includes the dipolar energy. We haven't tested the orbital moments against measurements.", "An element's sites are numbered as they come in the structure.", "The remaining notes are on the crystal's structure and ground state.", "r²SCAN can give a metal moments that are too large, or that the real one lacks, and can choose the wrong order."], "structure": {"cell": {"a": 3.811, "c": 8.181}, "sites": [["Ti", "1a", 0, 0, 0], ["Mn", "1d", 0.5, 0.5, 0.5], ["Al", "1b", 0, 0, 0.5], ["Al", "1c", 0.5, 0.5, 0], ["Al", "4i", 0, 0.5, 0.2574]], "relaxed_in": "r²SCAN", "starting_structure": "a guess, made by putting other elements into another crystal's structure, and relaxing or resizing it with learned potentials"}, "values": {"anisotropy_constant_MJ_per_m3": -0.068, "anisotropy_energy_meV_per_magnetic_atom": -0.051, "easy_plane_at_right_angles_to": "c", "direction_is_clear_of_the_k_point_error": true, "orbital_moments_μB": {"spins along c": {"Mn": 0.017, "Al1": -0.002}, "spins along a": {"Mn": 0.02, "Al1": 0.0}}}, "ground_state": {"method": "r²SCAN", "program": "dft", "energy_above_hull_meV_per_atom": 0, "magnetic_order": "antiferromagnetic"}, "notes_on_the_results": {"notes": ["In the calculated order, spins are parallel out to 7.62 Å, and opposed in all of the Mn–Mn pairs at 8.18 Å and in none at 8.52 Å. The real crystal's pattern can be another.", "Spin–orbit coupling is added to the collinear state by second variation. In r²SCAN the spin moments within atomic spheres are Mn ±2.68, Al1 ±0.09, Al3 ±0.05 μB.", "The spins lie in the plane at right angles to c. Along c they cost 0.051 meV per magnetic atom more, so K = −0.068 MJ/m³, to within about 0.003 from the k-points and how they are summed.", "In meV per magnetic atom, the energy along a less that along c is made of −0.0142 from spin–orbit coupling in second variation with smearing, +0.0018 from removing the smearing and −0.0381 from the dipolar fields between the atoms (without a sample's shape). Half the change in each element's spin–orbit energy is Ti +0.0038, Mn −0.0225, Al +0.0048. That splits what two elements cause together equally between them, and would add up to the first part if second order were exact.", "Orbital moments are means over a site's atoms, projected on orthogonalised (Löwdin) atomic orbitals, in second variation, and positive where parallel to the atom's spin.", "The dipolar part is summed over the spin density of the run without spin–orbit coupling. It leaves out each atom's field on itself, taking an atom to be all the points that lie nearest to it. With touching spheres as the atoms, it would be −0.0390 meV per magnetic atom, in place of −0.0381.", "In its projected form, r²SCAN sees the spin density only along the direction that is being tested, so a tilt of the spins away from that direction has no exchange field.", "The finest k-mesh has 1,600 points. The directions' energies are summed on it by tetrahedra, which have no smearing but converge more slowly with the k-mesh. The density, the spin and orbital moments and the elements' shares have a Gaussian smearing of 0.1 eV. The PAW data and the cutoff, of 528 eV, are the defaults of the DFT code."]}, "run_times": {"this_property": ["r²SCAN single point (16 atoms, 200 k-points, spin-polarised): 30 s on 4 vCPUs (Intel Xeon).", "NumPy and SciPy, dipolar sum over the spin density: 15 s on 4 vCPUs (Intel Xeon).", "r²SCAN single point with force-theorem magnetic anisotropy, continued from the converged state (16 atoms, 200 k-points, 1,600-point k-mesh for the non-self-consistent bands, spin-polarised): 4.2 min on 4 vCPUs (Intel Xeon).", "Together these used 20 vCPU-minutes."]}}